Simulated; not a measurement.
{"series": "Adsorption of the compounds MMe3 on GaAs(100)-(2×2), ending in As–S pairs", "what_changes": "the central atom M", "about": "These values are gathered from the members' own records, and the series may have further members that aren't given here. A pair of members is compared in the methods that have both. The methods disagree on it if two put it in opposite orders, each by more than any stated margin, and it's otherwise too close to tell if one is within that margin. Signs are counted likewise. A percentage is null where the mean size is within the margin. Agreement between methods doesn't show that they're right.", "quantities": [{"quantity": "adsorption energy, in eV", "methods_and_checks": ["Plane-wave PAW DFT, with one adsorbate in a periodic slab's cell. A learned potential proposed the poses, r²SCAN+rVV10 relaxed the best, and the other functionals took its lowest structure, which they relaxed again on metals and left as it was elsewhere, so another form may be lower in them. Each value is for the lowest structure found in which the adsorbate stays whole, counted from the clean slab and the free adsorbate, and is negative for binding. A member that reacted in every start, or in effect in its lowest structure, is missing. Reactions weren't searched for and no barrier was calculated, so a member with no remark on a lower product may be only metastable too. Members can also differ in their cell, as each one's coverage shows, and unlike surfaces in their slab's thickness and in how fully they're ended."], "members": [{"member": "AlMe3", "note": "0.8 per nm²; Al bonded to the surface's S at 2.56 Å; counted from the monomer, though its vapour can be largely dimers; the search also met a lower product of a reaction, at -1.63 eV in r²SCAN+rVV10; its class is unchecked against measurements", "r²SCAN+rVV10": -0.96, "rev-vdW-DF2": -0.88, "RPBE-D3": -0.88, "HSE06-D3": -1.13, "ωB97M-V": -1.02}, {"member": "GaMe3", "note": "0.8 per nm²; Ga partly bonded to the surface's S at 2.69 Å; the search also met a lower product of a reaction, at -2.17 eV in r²SCAN+rVV10; its class is unchecked against measurements", "r²SCAN+rVV10": -0.82, "rev-vdW-DF2": -0.73, "RPBE-D3": -0.73, "HSE06-D3": -0.97, "ωB97M-V": -0.88}, {"member": "InMe3", "note": "0.8 per nm²; In bonded to the surface's S at 2.85 Å; the search also met a lower product of a reaction, at -1.97 eV in r²SCAN+rVV10; its class is unchecked against measurements", "r²SCAN+rVV10": -0.9, "rev-vdW-DF2": -0.79, "RPBE-D3": -0.78, "HSE06-D3": -1.07, "ωB97M-V": -0.98}], "agreement": {"margin": 0.05, "all methods": {"on_each_member's_sign": {"agree": 3, "disagree": 0}, "on_each_pair's_order": {"agree": 1, "disagree": 0, "too_close_to_tell": 2}}, "rev-vdW-DF2 against r²SCAN+rVV10": {"on_each_member's_sign": {"agree": 3, "disagree": 0}, "on_each_pair's_order": {"agree": 3, "disagree": 0}, "mean_difference": 0.0933, "mean_absolute_difference_as_percent_of_the_mean_size": 10.4, "mean_absolute_difference_in_changes_between_members_as_percent_of_their_mean_size": 21.4}, "RPBE-D3 against r²SCAN+rVV10": {"on_each_member's_sign": {"agree": 3, "disagree": 0}, "on_each_pair's_order": {"agree": 2, "disagree": 0, "too_close_to_tell": 1}, "mean_difference": 0.0967, "mean_absolute_difference_as_percent_of_the_mean_size": 10.8, "mean_absolute_difference_in_changes_between_members_as_percent_of_their_mean_size": 28.6}, "HSE06-D3 against r²SCAN+rVV10": {"on_each_member's_sign": {"agree": 3, "disagree": 0}, "on_each_pair's_order": {"agree": 3, "disagree": 0}, "mean_difference": -0.163, "mean_absolute_difference_as_percent_of_the_mean_size": 18.3, "mean_absolute_difference_in_changes_between_members_as_percent_of_their_mean_size": 14.3}, "ωB97M-V against r²SCAN+rVV10": {"on_each_member's_sign": {"agree": 3, "disagree": 0}, "on_each_pair's_order": {"agree": 2, "disagree": 0, "too_close_to_tell": 1}, "mean_difference": -0.0667, "mean_absolute_difference_as_percent_of_the_mean_size": 7.5, "mean_absolute_difference_in_changes_between_members_as_percent_of_their_mean_size": 14.3}}}]}